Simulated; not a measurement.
{"material": "Fm-3m Mg₂Si(110) on F-43m AlSb(110)", "family": "junctions of semiconductors and insulators", "design": {"substrate": "AlSb", "film": "Mg2Si", "fit": 1}, "method": "One abrupt interface between two stoichiometric slabs in vacuum, at 0 K, with the film strained to the substrate. Indices are on the axes of each space group's standard setting. Each crystal was relaxed beforehand in r²SCAN+rVV10 in VASP. The learned potential PET-MAD ranked its faces and endings, and with D3 chose the arrangement, and but for magnetic metals and some other magnets set the film's thinning and inner displacements and each slab's far face, which DFT holds as they are. r²SCAN+rVV10 in our DFT code (PAW, 480 eV, dipole correction) relaxed up to 6 Å on each side of the interface, and the same atoms of each slab alone, for up to three pairs of endings. The values are those of the pair with the highest work of separation less the cost of its two cuts, which is the potential's less what the bare slabs gain in DFT. Band edges are those of the unstrained bulk crystals in HSE06, plus any spin–orbit shift from r²SCAN in VASP, lined up by the atoms' potentials in each slab's middle, and followed to the interface along any field there.", "check_against_measurements": {"summary": "The valence offsets were compared with published measurements on 103 pairs, whatever face was measured, and the conduction offsets on 40, many of them derived from measured gaps. They were 0.91 and 0.93 eV off (root mean square). Half of the valence offsets were within 0.38 eV, but 19 missed by over 1 eV, and the worst by 3.9 eV. Sorted afterwards, those with a face that is said to be made neutral by a partly filled plane, or with a warning of a field, did no better than predicting no change, and those with a gap of over 6 eV were about 1.2 eV off. The work and the dipole are unchecked. About a fifth of the library was added after this comparison: most of its magnets, ordered alloys and semimetals, every crystal of over 24 atoms, and those with Pr, Nd or a noble gas.", "properties": {"valence offset": {"bar": "missed, with a mean error in a change of 0.92 eV, against a bar of 0.35 and 1.76 for predicting no change", "least_change_taken_as_resolved": "0.95 eV"}, "conduction offset": {"bar": "missed, with a mean error in a change of 0.70 eV, against a bar of 0.35 and 1.42 for predicting no change", "least_change_taken_as_resolved": "0.95 eV"}}}, "known_limit": "Our DFT code often warns that a k-mesh, which is shifted off Γ, lacks the crystal's symmetry. For 107 bulk crystals with that warning, the HSE06 gaps were within 0.1 eV of VASP's. Its effect on the slabs is untested.", "warnings": ["Nothing tests how far the two crystals would react in time, or whether this interface could be grown. Other faces, endings or oxygen contents can give very different values."], "substrate": {"formula": "AlSb", "space_group": "F-43m", "lattice_lengths_A": [6.165, 6.165, 6.165], "face": "(110)", "cells_in_the_ending": 1, "outer_planes_before_relaxing": "AlSb, AlSb at 2.2 Å", "on_the_relaxed_bare_face": "each element's outermost atom lies at a depth of 0.0 Å for Sb and 0.8 Å for Al", "hse06_gap_eV": 1.55, "r2scan_rvv10_gap_without_spin_orbit_coupling_eV": 1.45, "spin_orbit_coupling_included": true, "bare_ionisation_energy_eV": 5.07, "bare_electron_affinity_eV": 3.51}, "film": {"formula": "Mg2Si", "space_group": "Fm-3m", "lattice_lengths_A": [6.322, 6.322, 6.322], "face": "(110)", "cells_in_the_ending": 1, "outer_planes_before_relaxing": "Mg₂Si, Mg₂Si at 2.2 Å", "on_the_relaxed_bare_face": "each element's outermost atom lies at a depth of 0.0 Å for Si and 0.1 Å for Mg", "note": "The lattice lengths are the unstrained crystal's, and the bare levels the strained film's.", "hse06_gap_eV": 0.54, "r2scan_rvv10_gap_without_spin_orbit_coupling_eV": 0.4, "spin_orbit_coupling_included": false, "bare_ionisation_energy_eV": 4.14, "bare_electron_affinity_eV": 3.6}, "fit": "2 cells of Mg₂Si(110) on 2 of AlSb(110), with [1-12] along [1-1-2], in 53.8 Å² and 104 atoms; the film is strained by −2.5% and −2.5% in the plane and +1.3% along its normal", "values": {"valence_offset_eV": 0.29, "conduction_offset_eV": -0.73, "work_of_separation_J_per_m2": 1.62, "shortest_distance_across_A": 2.49, "interface_dipole_eV": -0.64, "alignment": "straddling (type I), with the lower conduction edge in Mg₂Si and the higher valence edge in Mg₂Si"}, "standard_errors": {}, "definitions": {"valence_offset_eV": "The film's valence edge less the substrate's.", "conduction_offset_eV": "The film's conduction edge less the substrate's.", "work_of_separation_J_per_m2": "The energy to part the interface into two relaxed slabs, with the film still strained.", "shortest_distance_across_A": "The shortest distance between an atom of the substrate and one of the film.", "interface_dipole_eV": "How far joining raises the film's levels against the substrate's, from where a common vacuum level puts them."}, "search": ["the learned potential PET-MAD, with D3's dispersion, relaxed 32 placings, and has a work of separation of 1.76 J/m² for this one", "AlSb ends, before relaxing and in one cell of its face, in AlSb, AlSb at 2.2 Å", "Mg₂Si ends, before relaxing and in one cell of its face, in Mg₂Si, Mg₂Si at 2.2 Å"], "other_endings": [], "bonding": "shortest distance across 2.49 Å (Si–Al, the film's atom first); contacts within 1.17 times their covalent radii and 0.7 Å of both atoms' shortest: Si–Al 3.7 per nm² at 2.49 Å, Mg–Sb 7.4 per nm² at 2.84–2.86 Å", "structure": {"cell_A": [[4.359, 6.165, 0.0], [-4.359, 6.165, 0.0], [0.0, 0.0, 60.48]], "symbols": "Al Sb Al Sb Al Sb Al Sb Al Sb Al Sb Al Sb Al Sb Al Sb Al Sb Al Sb Al Sb Al Sb Al Sb Al Sb Al Sb Al Sb Al Sb Al Sb Al Sb Al Sb Al Sb Mg Mg Si Mg Mg Si Mg Mg Si Mg Mg Si Mg Mg Si Mg Mg Si Mg Mg Si Mg Mg Si Mg Mg Si Mg Mg Si Mg Mg Si Mg Mg Si Mg Mg Si Mg Mg Si Mg Mg Si Mg Mg Si Mg Mg Si Mg Mg Si Mg Mg Si Mg Mg Si", "substrate_atoms": 44, "positions_from_the_learned_potential_A": [[-0.01, 0.49, 8.75], [-2.18, 7.9, 7.94], [-2.18, 9.22, 10.26], [0.0, 4.61, 10.4], [-0.0, 0.02, 12.56], [-2.18, 7.74, 12.52], [-2.18, 9.25, 14.72], [0.0, 4.62, 14.72], [-0.0, 0.0, 16.9], [-2.18, 7.71, 16.9], [2.18, 3.08, 19.08], [-0.0, 4.62, 19.08], [0.0, 0.0, 21.26], [-2.18, 7.71, 21.26], [2.18, 3.08, 23.44], [0.0, 4.62, 23.44], [0.0, 12.32, 25.62], [-2.18, 7.69, 25.59], [2.18, 3.1, 27.71], [0.0, 4.61, 27.81], [0.0, 12.29, 30.01], [-2.17, 7.73, 29.86], [-0.01, 6.65, 8.75], [2.18, 7.9, 7.94], [2.18, 9.22, 10.26], [0.0, 10.77, 10.4], [-0.0, 6.19, 12.56], [2.18, 7.74, 12.52], [2.18, 9.25, 14.72], [0.0, 10.79, 14.72], [-0.0, 6.17, 16.9], [2.18, 7.71, 16.9], [-2.18, 3.08, 19.08], [-0.0, 10.79, 19.08], [-0.0, 6.17, 21.26], [2.18, 7.71, 21.26], [2.18, 9.25, 23.44], [-0.0, 10.79, 23.44], [0.0, 6.15, 25.62], [2.18, 7.69, 25.59], [-2.18, 3.1, 27.72], [0.0, 10.78, 27.81], [0.0, 6.13, 30.01], [2.19, 7.73, 29.86], [0.01, 9.51, 52.42], [0.01, 6.61, 52.42], [-2.17, 8.06, 52.54], [-2.17, 6.56, 50.27], [2.19, 3.4, 50.26], [0.01, 4.98, 50.27], [0.01, 9.62, 47.99], [0.01, 6.51, 47.99], [-2.17, 8.06, 47.99], [-2.17, 6.53, 45.72], [2.19, 3.43, 45.72], [0.01, 4.98, 45.72], [0.01, 9.62, 43.46], [0.01, 6.51, 43.46], [-2.17, 8.06, 43.46], [-2.17, 6.53, 41.2], [2.19, 3.43, 41.2], [0.01, 4.98, 41.2], [0.01, 9.62, 38.93], [0.01, 6.51, 38.93], [-2.17, 8.06, 38.93], [-2.17, 6.54, 36.68], [2.19, 3.44, 36.69], [0.01, 4.98, 36.69], [0.01, 9.61, 34.43], [0.01, 6.52, 34.46], [-2.17, 8.09, 34.45], [-2.17, 6.42, 32.36], [2.19, 3.36, 32.05], [0.01, 4.94, 32.2], [0.01, 3.34, 52.42], [0.01, 0.45, 52.42], [2.18, 8.06, 52.54], [2.19, 6.56, 50.27], [-2.17, 3.4, 50.26], [0.01, 11.15, 50.27], [0.01, 3.45, 47.99], [0.01, 0.35, 47.99], [2.19, 8.06, 47.99], [2.19, 6.53, 45.72], [-2.17, 3.43, 45.72], [0.01, 11.15, 45.72], [0.01, 3.45, 43.46], [0.01, 0.35, 43.46], [2.19, 8.06, 43.46], [2.19, 6.53, 41.2], [-2.17, 3.43, 41.2], [0.01, 11.15, 41.2], [0.01, 3.45, 38.93], [0.01, 0.35, 38.93], [2.19, 8.06, 38.93], [2.19, 6.54, 36.68], [-2.17, 3.44, 36.69], [0.01, 11.15, 36.69], [0.01, 3.45, 34.43], [0.01, 0.36, 34.45], [2.19, 8.09, 34.45], [2.19, 6.42, 32.36], [-2.17, 3.36, 32.05], [0.01, 11.1, 32.2]], "relaxed_positions_A": [[-0.01, 0.49, 8.75], [-2.18, 7.9, 7.94], [-2.18, 9.22, 10.26], [0.0, 4.61, 10.4], [-0.0, 0.02, 12.56], [-2.18, 7.74, 12.52], [-2.18, 9.25, 14.72], [0.0, 4.62, 14.72], [0.0, 0.0, 16.9], [-2.18, 7.71, 16.9], [2.18, 3.08, 19.08], [0.0, 4.62, 19.08], [0.0, 0.0, 21.26], [-2.18, 7.71, 21.26], [2.18, 3.08, 23.44], [0.0, 4.62, 23.44], [0.0, 12.32, 25.62], [-2.18, 7.69, 25.58], [2.18, 3.1, 27.71], [0.0, 4.62, 27.8], [0.01, 12.29, 30.02], [-2.17, 7.72, 29.86], [-0.01, 6.65, 8.75], [2.18, 7.9, 7.94], [2.18, 9.22, 10.26], [0.0, 10.77, 10.4], [-0.0, 6.19, 12.56], [2.18, 7.74, 12.52], [2.18, 9.25, 14.72], [0.0, 10.79, 14.72], [0.0, 6.17, 16.9], [2.18, 7.71, 16.9], [-2.18, 3.08, 19.08], [0.0, 10.79, 19.08], [0.0, 6.17, 21.26], [2.18, 7.71, 21.26], [2.18, 9.25, 23.44], [0.0, 10.79, 23.44], [0.0, 6.15, 25.62], [2.18, 7.69, 25.58], [-2.18, 3.1, 27.71], [0.0, 10.79, 27.8], [0.01, 6.13, 30.02], [2.19, 7.72, 29.86], [0.01, 9.52, 52.46], [0.01, 6.62, 52.46], [-2.17, 8.07, 52.59], [-2.17, 6.57, 50.31], [2.19, 3.41, 50.31], [0.01, 4.99, 50.32], [0.01, 9.62, 48.03], [0.01, 6.52, 48.03], [-2.17, 8.07, 48.03], [-2.17, 6.54, 45.76], [2.19, 3.44, 45.76], [0.01, 4.99, 45.76], [0.01, 9.62, 43.5], [0.01, 6.52, 43.5], [-2.17, 8.07, 43.5], [-2.17, 6.54, 41.24], [2.19, 3.44, 41.24], [0.01, 4.99, 41.24], [0.01, 9.62, 38.97], [0.01, 6.52, 38.97], [-2.17, 8.07, 38.97], [-2.17, 6.54, 36.72], [2.19, 3.44, 36.72], [0.01, 4.99, 36.71], [0.01, 9.62, 34.45], [0.01, 6.53, 34.48], [-2.17, 8.09, 34.46], [-2.17, 6.42, 32.38], [2.19, 3.36, 32.07], [0.01, 4.94, 32.2], [0.01, 3.35, 52.46], [0.01, 0.46, 52.46], [2.19, 8.07, 52.59], [2.19, 6.57, 50.31], [-2.17, 3.41, 50.31], [0.01, 11.15, 50.32], [0.01, 3.46, 48.03], [0.01, 0.35, 48.03], [2.19, 8.07, 48.03], [2.19, 6.54, 45.76], [-2.17, 3.44, 45.76], [0.01, 11.15, 45.76], [0.01, 3.46, 43.5], [0.01, 0.35, 43.5], [2.19, 8.07, 43.5], [2.19, 6.54, 41.24], [-2.17, 3.44, 41.24], [0.01, 11.15, 41.24], [0.01, 3.46, 38.97], [0.01, 0.35, 38.97], [2.19, 8.07, 38.97], [2.19, 6.54, 36.72], [-2.17, 3.44, 36.72], [0.01, 11.15, 36.71], [0.01, 3.46, 34.45], [0.01, 0.37, 34.48], [2.19, 8.09, 34.46], [2.19, 6.42, 32.38], [-2.17, 3.36, 32.07], [0.01, 11.1, 32.2]], "largest_force_eV_per_A": 0.032}, "run_times": ["structure search with the learned potential PET-MAD and D3 (104 atoms): 136 s on 16 vCPUs (AMD EPYC).", "r²SCAN+rVV10 potentials and edges of a bulk crystal in our DFT code, 2 runs (2 to 3 atoms): 5 to 8 s each on 16 vCPUs (AMD EPYC).", "HSE06 band edges of a bulk crystal in our DFT code, 2 runs (2 to 3 atoms): 7 to 15 s each on 16 vCPUs (AMD EPYC).", "r²SCAN+rVV10 relaxation of a slab in our DFT code, 3 runs (44 to 104 atoms): 30 to 178 s each on 16 vCPUs (Intel Xeon).", "r²SCAN+rVV10 single point of a slab in our DFT code, 3 runs (44 to 104 atoms): 36 to 261 s each on 16 vCPUs (Intel Xeon)."]}